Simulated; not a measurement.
{"property": "how strain changes a point defect's energies", "host": "rock-salt MgO", "formula": "MgO", "defect": "an interstitial H paired with an interstitial H", "symbol": "H_i–H_i", "method": "Plane-wave PAW DFT, in a supercell of 160 sites with one k-point away from Γ, Gaussian smearing of 0.01 eV and no symmetry, at 0 K and without vibrations, dispersion or spin–orbit coupling. Each charge starts from its own lowest site, structure and spin, which a search of many sites, rebonded shapes and random moves had found in r²SCAN and HSE06, without strain and with an older build. HSE06 relaxed the atoms to 0.005 eV/Å without strain, and to 0.01 at each strain of the series. DD-r²SCAN, r²SCAN and HSEsol each moved the atoms again, without strain. Each method has its own lattice and elastic constants, and its cutoff's middle is 510 eV in HSE06, 570 eV in DD-r²SCAN, 570 eV in r²SCAN and 570 eV in HSEsol. DD-r²SCAN is a dielectric-dependent global hybrid on r²SCAN, whose 33.3% of exact exchange is the inverse of r²SCAN's optical permittivity. G₀W₀ gives only the slope of the host's gap, on r²SCAN's orbitals and lattice and among 6×6×6 k-points. Each relaxed cell was searched for lower electronic states. A strained one starts from the unstrained structure and magnetic order, so another form may come lower under strain. Dipoles come from the stress less the perfect supercell's, averaged over the defect's own symmetry. Charged formation energies have Kumagai and Oba's correction, with r²SCAN's static permittivity and its slope in the strain. Their dipoles take the band edge's own slope, in place of the program's estimated offset.", "known_error": "Against measurements, and as a share of their mean size, HSE06 missed the volumes of 12 dopants in Si, Ge, GaAs and diamond by 20% on average, the pressure shifts of 16 levels in Si, Ge, GaAs and InP by 19%, and the traceless dipoles of 6 defects in Si and diamond by 26%, with every clear sign right. Most of those levels' shifts are largely the band's own. No other host was checked, and so no oxide or nitride.", "definitions": "Strain and stress are positive in tension. The conventional cell's a lies along x and its b in the plane of x and y, and tensors are listed as xx, yy, zz, yz, xz and xy. The elastic dipole is minus the formation energy's slope in the strain, with the atoms' chemical potentials fixed. The relaxation volume is that energy's slope in the pressure, where 1 Å³ is 6.24 meV/GPa. It's the crystal's change of volume at a fixed number of sites. An atom's listed neighbours are only its nearest, and may leave out bonds that are over about a tenth longer. A charged defect's values depend on where its electrons go, and have the Fermi level tied to the valence band's top unless they name the conduction band. Where a strain splits either edge, dipoles and slopes take its mean, while the series takes the highest valence state and the lowest conduction one. Under biaxial strain the crystal is a film on the named plane with a free face, and under uniaxial stress a bar along the named direction with free sides, both by linear elasticity. Slopes are for the printed orientation under each equivalent plane or direction. The series takes at each sign the one that lowers the energy most, as if the defect could turn. Each charge is oriented and turned by itself, so the difference of two charges' printed slopes needn't be a level's.", "notes": ["At the charge -2: In the search this pair lay above its separated parts at every Fermi level, so it isn't bound, and would last only while they can't move.", "By the search it can also take the charge +2, at which it wasn't strained.", "r²SCAN has no value for the charge 0, since an atom moved 0.48 Å from HSE06's structure.", "At a biaxial strain of -2% in HSE06, the charge 0 may have changed its form, as an atom moved 0.51 Å and its energy is 42 meV lower than the stresses account for."], "host_crystal": {"space_group": "Fm-3m", "a_b_c_Å": {"HSE06": [4.202, 4.202, 4.202], "DD-r²SCAN": [4.166, 4.166, 4.166], "r²SCAN": [4.204, 4.204, 4.204], "HSEsol": [4.175, 4.175, 4.175]}, "volume_per_atom_Å3": {"HSE06": 9.27, "DD-r²SCAN": 9.04, "r²SCAN": 9.29, "HSEsol": 9.1}, "bulk_modulus_GPa": {"HSE06": 167, "DD-r²SCAN": 181, "r²SCAN": 167, "HSEsol": 173}, "elastic_constants_in_HSE06_GPa": {"C11": 306, "C12": 97, "C44": 155}, "band_gap_eV": {"HSE06": 6.55, "DD-r²SCAN": 8.94, "r²SCAN": 5.69, "HSEsol": 6.69}, "gap_under_pressure_meV_per_GPa": {"HSE06": 64.5, "DD-r²SCAN": 64.7, "r²SCAN": 61.2, "HSEsol": 63.3, "G₀W₀": 73.0}, "dipole_to_add_per_unit_charge_for_the_conduction_band_in_HSE06_eV": [10.8, 10.8, 10.8, 0.0, 0.0, 0.0]}, "states": [{"charge": 0, "net_spin_μB": 0, "structure_in_HSE06": {"point_group_within_0.1_Å": "3m", "in_words": "One H lies between the sites, with 1 H at 0.99 Å, 3 Mg at 1.83 Å, 4 O at 2.04 to 2.11 Å and 1 Mg at 2.19 Å. One H has 1 H at 0.99 Å and 1 O at 1.05 Å, and lies 0.45 Å from a site of O, which in the perfect crystal has 6 neighbours at a mean 2.10 Å. One O has 1 H at 1.05 Å, 3 Mg at 1.92 Å and 1 H at 2.04 Å, and lies 0.60 Å from a site of O, which in the perfect crystal has 6 neighbours at a mean 2.10 Å.", "nearest_atoms_Å": ["O 0.59 -0.59 -0.59", "H -0.58 0.58 0.58", "H -0.01 0.01 0.01", "Mg 0.24 -0.24 2.00", "Mg -2.00 -0.24 -0.24", "Mg 0.24 2.00 -0.24", "Mg 0.29 -0.28 -2.47", "Mg 0.28 -2.47 -0.28", "Mg 2.47 -0.28 -0.28", "O -1.95 1.95 -0.29", "O -1.95 -0.29 1.95", "O 0.29 1.94 1.94", "Mg -1.85 1.84 1.84"]}, "Bader_charges_and_volumes_in_HSE06": "H -0.65 e and 5.2 Å³; H +0.45 e and 1.5 Å³; O -1.56 e and 12.3 Å³; the perfect host's Mg +1.74 e and 4.5 Å³; the perfect host's O -1.74 e and 14.1 Å³", "elastic_dipole_eV": {"HSE06": [13.9, 13.9, 13.9, 2.5, -2.5, -2.5], "DD-r²SCAN": [14.3, 14.3, 14.3, 2.6, -2.6, -2.6], "HSEsol": [13.8, 13.8, 13.8, 2.3, -2.3, -2.3]}, "relaxation_volume_Å3": {"HSE06": 13.3, "DD-r²SCAN": 12.7, "HSEsol": 12.7}, "slopes_of_the_formation_energy": {"meV_per_%_of_biaxial_strain": {"(0 0 1), (0 1 0), (1 0 0)": {"HSE06": -189, "DD-r²SCAN": -201, "HSEsol": -192}}, "meV_per_%_of_strain_under_uniaxial_stress": {"[1 1 0], [1 0 1], [0 1 -1]": {"HSE06": -64, "DD-r²SCAN": -67, "HSEsol": -65}, "[1 -1 0], [1 0 -1], [0 1 1]": {"HSE06": -117, "DD-r²SCAN": -122, "HSEsol": -114}}}}, {"charge": -2, "net_spin_μB": 0, "structure_in_HSE06": {"point_group_within_0.1_Å": "mmm", "in_words": "One H lies between the sites, with 4 Mg at 1.76 to 1.77 Å, 1 H at 2.04 Å and 2 O at 2.10 Å. A second has the same distances. The host's other largest moves are O by 0.43 Å and O by 0.42 Å.", "nearest_atoms_Å": ["H 1.02 0.00 0.00", "H -1.02 0.00 0.00", "Mg 0.00 1.01 -1.01", "Mg 0.00 -1.01 1.01", "Mg 2.02 -1.03 -1.04", "Mg -2.02 1.03 1.04", "Mg -2.02 -1.04 -1.04", "Mg 2.02 1.03 1.04", "O 2.25 1.21 -1.20", "O -2.24 1.20 -1.21", "O 2.24 -1.20 1.21", "O -2.25 -1.21 1.20", "O 0.00 -1.35 -1.35", "O 0.00 1.35 1.35"]}, "Bader_charges_and_volumes_in_HSE06": "H -0.81 e and 5.4 Å³; H -0.81 e and 5.4 Å³", "elastic_dipole_eV": {"HSE06": [20.8, 26.8, 26.8, -0.3, 0.0, 0.0], "DD-r²SCAN": [21.7, 28.1, 28.1, -0.3, 0.0, 0.0], "r²SCAN": [20.4, 26.4, 26.4, -0.3, 0.0, 0.0], "HSEsol": [20.8, 27.1, 27.1, -0.3, 0.0, 0.0]}, "relaxation_volume_Å3": {"HSE06": 23.8, "DD-r²SCAN": 23.0, "r²SCAN": 23.5, "HSEsol": 23.1}, "relaxation_volume_with_the_Fermi_level_at_the_conduction_band_Å3": {"HSE06": 3.2, "DD-r²SCAN": 2.3, "r²SCAN": 3.9, "HSEsol": 2.9}, "slopes_of_the_formation_energy": {"meV_per_%_of_biaxial_strain": {"(0 0 1), (0 1 0)": {"HSE06": -305, "DD-r²SCAN": -330, "r²SCAN": -306, "HSEsol": -315}, "(1 0 0)": {"HSE06": -404, "DD-r²SCAN": -433, "r²SCAN": -403, "HSEsol": -416}}, "meV_per_%_of_strain_under_uniaxial_stress": {"[1 1 0], [1 -1 0], [1 0 -1], [1 0 1]": {"HSE06": -145, "DD-r²SCAN": -155, "r²SCAN": -145, "HSEsol": -147}, "[0 1 1]": {"HSE06": -190, "DD-r²SCAN": -200, "r²SCAN": -189, "HSEsol": -191}, "[0 1 -1]": {"HSE06": -196, "DD-r²SCAN": -206, "r²SCAN": -194, "HSEsol": -197}}}}], "levels": [{"transition": "(0/-2)", "above_the_valence_band_eV": {"HSE06": 6.06, "DD-r²SCAN": 7.32, "HSEsol": 6.17}, "growth_of_its_distance_from_the_valence_band_meV_per_GPa": {"HSE06": 33, "DD-r²SCAN": 32, "HSEsol": 32}, "growth_of_its_distance_from_the_conduction_band_meV_per_GPa": {"HSE06": 32, "DD-r²SCAN": 32, "HSEsol": 31}}], "agreement_of_the_methods": "Each of the defect's volumes and slopes has 3 to 4 methods. Of the 13 that aren't close to zero, they agree on every sign, and their range is a median 6% of the largest size. They agree on the order of the charges' volumes.", "series_in_HSE06": {"hydrostatic_pressure": {"volume_change_%": [-1.5, 0.0, 1.5], "pressure_GPa": [2.59, 0.0, -2.42], "band_gap_eV": [6.718, 6.554, 6.395], "charge_0": {"change_in_formation_energy_meV": [208, 0, -207], "mean_distance_from_H_to_its_1_nearest_H_Å": [0.964, 0.993, 1.014]}, "charge_-2": {"change_in_formation_energy_meV": [374, 0, -368], "mean_distance_from_H_to_its_4_nearest_Mg_Å": [1.756, 1.766, 1.777]}, "(0/-2)_above_the_valence_band_eV": [6.143, 6.06, 5.979]}, "biaxial_strain_on_(0 0 1)_unless_another_is_named": {"strain_%": [-2.0, -1.0, 0.0, 1.0, 2.0], "stress_GPa": [-7.76, -3.63, 0.0, 3.2, 6.02], "volume_change_per_unit_strain": 1.36, "band_gap_eV": [6.792, 6.671, 6.554, 6.392, 6.232], "rise_of_the_valence_top_beyond_its_mean_slope_meV": [51, 29, 0, 15, 28], "charge_0": {"change_in_formation_energy_meV": [240, 173, 0, -201, -422], "mean_distance_from_H_to_its_1_nearest_H_Å": [0.77, 0.955, 0.993, 1.005, 1.008]}, "charge_-2": {"plane": ["(0 0 1)", "(0 0 1)", null, "(1 0 0)", "(1 0 0)"], "change_in_formation_energy_meV": [312, 193, 0, -446, -910], "mean_distance_from_H_to_its_4_nearest_Mg_Å": [1.765, 1.764, 1.766, 1.782, 1.798]}, "(0/-2)_above_the_valence_band_eV": [6.096, 6.069, 6.06, 5.938, 5.815]}, "uniaxial_stress_along_[1 1 0]_unless_another_is_named": {"strain_%": [-1.0, 0.0, 1.0], "stress_GPa": [-3.36, 0.0, 3.15], "volume_change_per_unit_strain": 0.65, "band_gap_eV": [6.59, 6.554, 6.438], "rise_of_the_valence_top_beyond_its_mean_slope_meV": [33, 0, 45], "charge_0": {"direction": ["[1 1 0]", null, "[1 -1 0]"], "change_in_formation_energy_meV": [62, 0, -122], "mean_distance_from_H_to_its_1_nearest_H_Å": [0.991, 0.993, 1.006]}, "charge_-2": {"direction": ["[1 1 0]", null, "[0 1 -1]"], "change_in_formation_energy_meV": [64, 0, -292], "mean_distance_from_H_to_its_4_nearest_Mg_Å": [1.764, 1.766, 1.774]}, "(0/-2)_above_the_valence_band_eV": [6.061, 6.06, 5.975]}}, "run_times": ["HSE06 relaxation and search for lower states of the perfect supercell, in the DFT code (160 atoms): 27 s on one H100.", "HSE06 relaxation and search for lower states, in the DFT code, 3 runs (162 atoms): 24 to 31 s each on one H200.", "HSE06 relaxations and searches for lower states under strain of the perfect supercell, in the DFT code (160 atoms): 40 s on one H100.", "HSE06 relaxations and searches for lower states under strain of the perfect supercell, in the DFT code, 5 runs (160 atoms): 38 to 85 s each on one H200.", "HSE06 relaxations and searches for lower states under strain, in the DFT code, 2 runs (162 atoms): 164 to 168 s each on one H200.", "DD-r²SCAN relaxation and search for lower states of the perfect supercell, in the DFT code (160 atoms): 33 s on one H200.", "DD-r²SCAN relaxation and search for lower states, in the DFT code, 2 runs (162 atoms): 33 to 50 s each on one H200.", "r²SCAN relaxation and search for lower states of the perfect supercell, in the DFT code (160 atoms): 104 s on 8 vCPUs (AMD EPYC).", "r²SCAN relaxation and search for lower states, in the DFT code, 2 runs (162 atoms): 133 to 240 s each on 8 vCPUs (AMD EPYC).", "HSEsol relaxation and search for lower states of the perfect supercell, in the DFT code (160 atoms): 41 s on one H200.", "HSEsol relaxation and search for lower states, in the DFT code, 2 runs (162 atoms): 36 to 40 s each on one H200."]}